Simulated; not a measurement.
{"subject": "Diffusion of Ni along the Σ9 (221)[1-10] symmetric tilt boundary of Cu (fcc)", "series": ["Solutes and the host's own atoms diffusing along the Σ9 (221)[1-10] symmetric tilt boundary of Cu (fcc), in which the moving element changes", "Diffusion of Ni along grain boundaries of Cu (fcc), in which the boundary changes", "Diffusion of Ni along the Σ9 (221)[1-10] symmetric tilt boundary of metals, in which the host changes"], "method": "Plane-wave PAW r²SCAN, at a cutoff of 480 eV, with no spin–orbit coupling, zero-point energy, tunnelling or entropy. The periodic cell has 160 sites and one defect, 9.1 Å from its images. Its size is fixed, as are the atoms at its second boundary, 12.2 Å away. The perfect crystal's cell has 108 sites, and meshes that are about as dense. A learned potential proposed the defect's forms and the hops between them, some of several atoms at once, within about 4.5 Å of the boundary. An optimiser of ours then relaxed on r²SCAN's forces the forms that might be lowest, and the forms and saddles of the lowest routes, aiming at 0.03 eV/Å, on 5 k-points and with a Gaussian smearing of 0.25 eV. It passed by those of the host's hops that the potential, corrected by the case's DFT results, put about 0.3 eV or more under their route's top. Hops in which atoms pass from site to site in a ring round the cell were left out. Each relaxed hop was traced from end to end, in steps that move no atom by more than about 1 Å, so a short one may have no points but its ends and its top. No frequencies were calculated. Each energy is a single point on 31 k-points, with a search for lower electronic states, extrapolated from a smearing of 0.15 eV. There the program solves a few k-points and interpolates to the rest, and the search's trials take a coarser mesh. The other methods are such single points on r²SCAN's deciding structures, on 31 k-points, scaled to their own volume of Cu: PBEsol (360 eV, lengths × 0.9964) and RPBE (360 eV, lengths × 1.0269). Lengths, charges and moments are r²SCAN's. A route is a chain of hops that carries Ni on without end, at least partly along the named direction, and its migration barrier is its highest point over that defect's lowest form. A guest and its vacancy or extra atom travel together, within about half the cell's width, so routes on which they part are left out. Each activation energy counts from the lowest state in its own cell, so where the boundary binds the mover it can have a higher one than the crystal and still carry more. An activation energy adds the cost of forming that defect from the lowest state of Ni in the same cell, with the host's atoms taken from or given to the perfect crystal.", "known_errors": "In random cases without a gap, a second search, twice as hard and on another potential, changed the easiest direction's value by 0.03 eV on average (2% of the mean value), and by over 0.1 eV in 4 of 32, and the other direction's by 0.02 eV on average (1% of the mean value), and by over 0.1 eV in 3 of 32. In tests, mostly of metals' grain boundaries, a new search in a cell of about twice the area changed the easiest direction's value by 0.15 eV on average (8% of the mean value), and by over 0.1 eV in 7 of 12, and the other direction's by 0.13 eV on average (6% of the mean value), and by over 0.1 eV in 3 of 11. One ordered boundary or interface at 0 K isn't a real one, which is more disordered and has many routes.", "lab_check": "This sort missed its lab check, of activation energies in metals. Differences between guests in one metal were off by 0.41 eV, or 148% of their measured size. Differences between metals' self-diffusion were off by 0.50 eV, or 54% of their measured size. Most guests' measurements are of the triple product, which includes segregation, and were compared with the route's top over the guest in the perfect crystal. The median of three of our higher-energy boundaries stood for a polycrystal. Each was taken in its easiest direction, though a real polycrystal needs the harder ones too.", "clean_boundary": {"method": "r²SCAN", "crystal": "fcc", "sigma": 9, "disorientation_deg": 38.94, "energy_J_m2": 0.876, "excess_volume_A": 0.25, "work_of_separation_J_m2": 2.66, "roomiest_hole_radius_A": 1.96, "roomiest_hole_radius_in_the_bulk_A": 1.79, "repeat_in_coincidence_cells": 1, "found_by": "A search of 1,177 trials on interatomic potentials, ranked by the learned PET-MAD, varied the grains' slide, the boundary's number of atoms and its repeat, at the crystal's composition. r²SCAN relaxed the lowest candidates, and this is the lowest of those that ended soundly, or the simplest that ties with it."}, "in_the_perfect_crystal": [{"defect": "Ni on a site", "searched": {"PET-MAD": {"starts": 5, "forms": 1}, "r²SCAN": {"forms": 1}}, "forms": [{"form": "A", "Ni": {"neighbours_A": {"Cu": [2.51, 2.51, 2.51, 2.51, 2.52, 2.52, 2.52, 2.52, 2.52, 2.52, 2.52, 2.52]}, "next_atom_beyond_those_A": 3.57, "Voronoi_volume_A3": 11.3, "from_the_nearest_Cu_site_A": 0.0, "Bader_charge_e": -0.08, "moment_muB": -0.0}, "over_the_lowest_form_eV": {"r²SCAN": 0.0}}], "lowest_form_over_the_lowest_state_of_Ni_here_eV": {"r²SCAN": 0.0, "PBEsol": 0.0, "RPBE": 0.0}}, {"defect": "Ni in place of Cu, with one Cu vacancy", "searched": {"PET-MAD": {"starts": 20, "forms": 6, "paths": 10}, "r²SCAN": {"forms": 6, "paths": 2}}, "forms": [{"form": "A", "Ni": {"neighbours_A": {"Cu": [2.51, 2.51, 2.51, 2.51, 2.51, 2.51, 2.51, 2.51, 2.52, 2.52, 2.52, 2.52]}, "next_atom_beyond_those_A": 3.57, "Voronoi_volume_A3": 11.2, "from_the_nearest_Cu_site_A": 0.01, "Bader_charge_e": -0.09, "moment_muB": 0.0}, "emptiest_Cu_site_before_it_was_emptied": {"neighbours_A": {"Cu": [2.53, 2.53, 2.53, 2.53, 2.53, 2.53, 2.53, 2.53, 2.53, 2.53, 2.53, 2.53]}, "next_atom_beyond_those_A": 3.58, "Voronoi_volume_A3": 11.4}, "nearest_atom_to_that_site_now_A": 2.49, "Ni_to_that_A": 3.57, "over_the_lowest_form_eV": {"r²SCAN": 0.0}}, {"form": "B", "Ni": {"neighbours_A": {"Cu": [2.51, 2.51, 2.51, 2.51, 2.51, 2.51, 2.52, 2.52, 2.52, 2.52, 2.52, 2.54]}, "next_atom_beyond_those_A": 3.57, "Voronoi_volume_A3": 11.3, "from_the_nearest_Cu_site_A": 0.0, "Bader_charge_e": -0.08, "moment_muB": 0.0}, "emptiest_Cu_site_before_it_was_emptied": {"neighbours_A": {"Cu": [2.53, 2.53, 2.53, 2.53, 2.53, 2.53, 2.53, 2.53, 2.53, 2.53, 2.53, 2.53]}, "next_atom_beyond_those_A": 3.58, "Voronoi_volume_A3": 11.4}, "nearest_atom_to_that_site_now_A": 2.49, "Ni_to_that_A": 5.06, "over_the_lowest_form_eV": {"r²SCAN": 0.04}}, {"form": "C", "Ni": {"neighbours_A": {"Cu": [2.49, 2.49, 2.49, 2.49, 2.51, 2.51, 2.51, 2.51, 2.51, 2.51, 2.51]}, "next_atom_beyond_those_A": 3.56, "Voronoi_volume_A3": 11.9, "from_the_nearest_Cu_site_A": 0.0, "Bader_charge_e": -0.08, "moment_muB": -0.0}, "emptiest_Cu_site_before_it_was_emptied": {"neighbours_A": {"Cu": [2.53, 2.53, 2.53, 2.53, 2.53, 2.53, 2.53, 2.53, 2.53, 2.53, 2.53, 2.53]}, "next_atom_beyond_those_A": 3.58, "Voronoi_volume_A3": 11.4}, "nearest_atom_to_that_site_now_A": 2.48, "Ni_to_that_A": 2.53, "over_the_lowest_form_eV": {"r²SCAN": 0.09}}], "lowest_form_over_the_lowest_state_of_Ni_here_eV": {"r²SCAN": 1.14, "PBEsol": 1.24, "RPBE": 0.99}, "main_hops": [{"hop": 1, "between_forms": ["C", "C"], "atoms_that_move_A": [["Ni", 2.52]], "Ni_at_the_top": {"neighbours_A": {"Cu": [2.33, 2.33, 2.33, 2.33, 2.69, 2.7, 2.7, 2.7]}, "next_atom_beyond_those_A": 3.3, "Voronoi_volume_A3": 14.2, "Bader_charge_e": 0.02, "moment_muB": -0.0}, "top_over_its_two_ends_eV": {"r²SCAN": [1.05, 1.05]}, "top_over_the_lowest_form_eV": {"r²SCAN": 1.14}}], "lowest_route_in_any_direction": {"hops_in_a_repeat": 5, "repeat_A": 2.53, "highest_hop": 1, "migration_barrier_eV": {"r²SCAN": 1.14, "PBEsol": 1.14, "RPBE": 0.99}}}, {"defect": "Ni as an interstitial, or on a site beside an interstitial Cu atom", "not_calculated": "The learned potential put this defect's forms, and any routes that it found, over 1 eV above another's."}], "at_the_boundary": [{"defect": "Ni on a site", "searched": {"PET-MAD": {"starts": 23, "forms": 7}, "r²SCAN": {"forms": 6}}, "forms": [{"form": "A", "Ni": {"height_A": 2.86, "neighbours_A": {"Cu": [2.44, 2.48, 2.5, 2.5, 2.51, 2.52, 2.52, 2.52, 2.53, 2.53, 2.53, 2.53]}, "next_atom_beyond_those_A": 3.51, "Voronoi_volume_A3": 11.2, "from_the_nearest_Cu_site_A": 0.01, "Bader_charge_e": -0.08, "moment_muB": -0.0}, "over_the_lowest_form_eV": {"r²SCAN": 0.0}}, {"form": "B", "Ni": {"height_A": 3.39, "neighbours_A": {"Cu": [2.49, 2.51, 2.51, 2.51, 2.52, 2.52, 2.52, 2.52, 2.53, 2.53, 2.54, 2.55]}, "next_atom_beyond_those_A": 3.54, "Voronoi_volume_A3": 11.3, "from_the_nearest_Cu_site_A": 0.01, "Bader_charge_e": -0.07, "moment_muB": 0.0}, "over_the_lowest_form_eV": {"r²SCAN": 0.02}}, {"form": "C", "Ni": {"height_A": 2.24, "neighbours_A": {"Cu": [2.46, 2.46, 2.49, 2.49, 2.49, 2.49, 2.51, 2.52, 2.52, 2.53, 2.53]}, "next_atom_beyond_those_A": 3.53, "Voronoi_volume_A3": 11.8, "from_the_nearest_Cu_site_A": 0.03, "Bader_charge_e": -0.09, "moment_muB": -0.0}, "over_the_lowest_form_eV": {"r²SCAN": 0.06}}], "lowest_form_over_the_lowest_state_of_Ni_here_eV": {"r²SCAN": 0.0, "PBEsol": 0.0, "RPBE": 0.0}}, {"defect": "Ni in place of Cu, with one Cu vacancy", "searched": {"PET-MAD": {"starts": 178, "forms": 147, "paths": 122}, "r²SCAN": {"forms": 23, "paths": 7, "further_tops_looked_at": 1}}, "forms": [{"form": "A", "Ni": {"height_A": 3.94, "neighbours_A": {"Cu": [2.48, 2.49, 2.51, 2.51, 2.51, 2.51, 2.52, 2.52, 2.53, 2.54, 2.56, 2.56]}, "next_atom_beyond_those_A": 3.53, "Voronoi_volume_A3": 11.3, "from_the_nearest_Cu_site_A": 0.07, "Bader_charge_e": -0.08, "moment_muB": -0.0}, "emptiest_Cu_site_before_it_was_emptied": {"height_A": 0.54, "neighbours_A": {"Cu": [2.36, 2.45, 2.46, 2.46, 2.47, 2.47, 2.49, 2.49, 2.53, 2.53]}, "next_atom_beyond_those_A": 3.46, "Voronoi_volume_A3": 11.7}, "nearest_atom_to_that_site_now_A": 1.52, "Ni_to_that_A": 4.83, "host_atoms_well_off_their_sites": 1, "over_the_lowest_form_eV": {"r²SCAN": 0.0}}, {"form": "B", "Ni": {"height_A": 2.85, "neighbours_A": {"Cu": [2.41, 2.46, 2.46, 2.48, 2.48, 2.49, 2.5, 2.52, 2.53, 2.53, 2.54]}, "next_atom_beyond_those_A": 3.34, "Voronoi_volume_A3": 11.5, "from_the_nearest_Cu_site_A": 0.04, "Bader_charge_e": -0.08, "moment_muB": -0.0}, "emptiest_Cu_site_before_it_was_emptied": {"height_A": 0.54, "neighbours_A": {"Cu": [2.36, 2.45, 2.46, 2.46, 2.47, 2.47, 2.49, 2.49, 2.53, 2.53]}, "next_atom_beyond_those_A": 3.46, "Voronoi_volume_A3": 11.7}, "nearest_atom_to_that_site_now_A": 1.55, "Ni_to_that_A": 4.67, "host_atoms_well_off_their_sites": 1, "over_the_lowest_form_eV": {"r²SCAN": 0.04}}, {"form": "C", "Ni": {"height_A": 2.22, "neighbours_A": {"Cu": [2.45, 2.46, 2.48, 2.49, 2.5, 2.5, 2.5, 2.52, 2.53, 2.54, 2.55]}, "next_atom_beyond_those_A": 3.54, "Voronoi_volume_A3": 11.8, "from_the_nearest_Cu_site_A": 0.02, "Bader_charge_e": -0.08, "moment_muB": -0.0}, "emptiest_Cu_site_before_it_was_emptied": {"height_A": 0.54, "neighbours_A": {"Cu": [2.36, 2.45, 2.46, 2.46, 2.47, 2.47, 2.49, 2.49, 2.53, 2.53]}, "next_atom_beyond_those_A": 3.46, "Voronoi_volume_A3": 11.7}, "nearest_atom_to_that_site_now_A": 1.54, "Ni_to_that_A": 4.35, "host_atoms_well_off_their_sites": 1, "over_the_lowest_form_eV": {"r²SCAN": 0.05}}, {"form": "D", "Ni": {"height_A": 0.53, "neighbours_A": {"Cu": [2.37, 2.39, 2.41, 2.44, 2.44, 2.46, 2.48, 2.5, 2.54, 2.58]}, "next_atom_beyond_those_A": 3.44, "Voronoi_volume_A3": 11.5, "from_the_nearest_Cu_site_A": 0.17, "Bader_charge_e": -0.13, "moment_muB": -0.0}, "emptiest_Cu_site_before_it_was_emptied": {"height_A": 0.54, "neighbours_A": {"Cu": [2.36, 2.45, 2.46, 2.46, 2.47, 2.47, 2.49, 2.49, 2.53, 2.53]}, "next_atom_beyond_those_A": 3.46, "Voronoi_volume_A3": 11.7}, "nearest_atom_to_that_site_now_A": 1.58, "Ni_to_that_A": 3.98, "host_atoms_well_off_their_sites": 1, "over_the_lowest_form_eV": {"r²SCAN": 0.1}}, {"form": "E", "Ni": {"height_A": 0.97, "neighbours_A": {"Cu": [2.37, 2.39, 2.45, 2.48, 2.52, 2.53, 2.54, 2.57, 2.57, 2.83]}, "next_atom_beyond_those_A": 3.43, "Voronoi_volume_A3": 12.7, "from_the_nearest_Cu_site_A": 0.1, "Bader_charge_e": -0.05, "moment_muB": -0.0}, "emptiest_Cu_site_before_it_was_emptied": {"height_A": 0.54, "neighbours_A": {"Cu": [2.36, 2.45, 2.46, 2.46, 2.47, 2.47, 2.49, 2.49, 2.53, 2.53]}, "next_atom_beyond_those_A": 3.46, "Voronoi_volume_A3": 11.7}, "nearest_atom_to_that_site_now_A": 1.55, "Ni_to_that_A": 2.39, "host_atoms_well_off_their_sites": 1, "over_the_lowest_form_eV": {"r²SCAN": 0.16}}], "lowest_form_over_the_lowest_state_of_Ni_here_eV": {"r²SCAN": 0.69, "PBEsol": 0.69, "RPBE": 0.57}, "main_hops": [{"hop": 1, "between_forms": ["D", "one that isn't listed"], "atoms_that_move_A": [["Cu", 2.19], ["Cu", 1.63], ["Cu", 0.91]], "Cu_at_the_top": {"height_A": 0.41, "neighbours_A": {"Cu": [2.36, 2.41, 2.45, 2.55, 2.57, 2.73, 2.85, 2.93], "Ni": [2.39]}, "next_atom_beyond_those_A": 2.99, "Voronoi_volume_A3": 13.7, "Bader_charge_e": 0.05, "moment_muB": -0.0}, "top_over_the_lowest_form_eV": {"r²SCAN": 0.38}}, {"hop": 2, "between_forms": ["one that isn't listed", "one that isn't listed"], "atoms_that_move_A": [["Cu", 2.18], ["Ni", 1.61], ["Cu", 0.85]], "Ni_at_the_top": {"height_A": 0.36, "neighbours_A": {"Cu": [2.4, 2.45, 2.45, 2.47, 2.54, 2.54, 2.58, 2.6, 2.63, 2.85, 3.02]}, "next_atom_beyond_those_A": 3.43, "Voronoi_volume_A3": 13.1, "Bader_charge_e": -0.06, "moment_muB": -0.0}, "top_over_the_lowest_form_eV": {"r²SCAN": 0.44}}, {"hop": 3, "between_forms": ["one that isn't listed", "one that isn't listed"], "atoms_that_move_A": [["Cu", 2.28], ["Ni", 0.93]], "Ni_at_the_top": {"height_A": 0.22, "neighbours_A": {"Cu": [2.54, 2.54, 2.57, 2.57, 2.59, 2.64, 2.66, 2.67, 2.7, 2.73, 2.81]}, "next_atom_beyond_those_A": 3.19, "Voronoi_volume_A3": 13.7, "Bader_charge_e": 0.03, "moment_muB": -0.0}, "top_over_the_lowest_form_eV": {"r²SCAN": 0.46}}, {"hop": 4, "between_forms": ["D", "E"], "atoms_that_move_A": [["Ni", 2.23], ["Cu", 1.6], ["Cu", 0.83]], "Ni_at_the_top": {"height_A": 0.27, "neighbours_A": {"Cu": [2.32, 2.4, 2.42, 2.48, 2.51, 2.58, 2.6, 2.71, 2.89]}, "next_atom_beyond_those_A": 3.04, "Voronoi_volume_A3": 13.4, "Bader_charge_e": -0.03, "moment_muB": 0.0}, "top_over_its_two_ends_eV": {"r²SCAN": [0.37, 0.31]}, "top_over_the_lowest_form_eV": {"r²SCAN": 0.47}}], "lowest_route_along_[1-10]": {"hops_in_a_repeat": 14, "repeat_A": {"[1-10]": 2.53, "[11-4]": 7.59}, "highest_hop": 4, "migration_barrier_eV": {"r²SCAN": 0.47, "PBEsol": 0.47, "RPBE": 0.43}}, "lowest_route_along_[11-4]": {"hops_in_a_repeat": 14, "repeat_A": {"[1-10]": 2.53, "[11-4]": 7.59}, "highest_hop": 4, "migration_barrier_eV": {"r²SCAN": 0.47, "PBEsol": 0.47, "RPBE": 0.43}}}, {"defect": "Ni as an interstitial, or on a site beside an interstitial Cu atom", "searched": {"PET-MAD": {"starts": 155, "forms": 53, "paths": 1613}, "r²SCAN": {"forms": 34, "paths": 19, "further_tops_looked_at": 17}}, "forms": [{"form": "A", "Ni": {"height_A": 2.93, "neighbours_A": {"Cu": [2.47, 2.48, 2.48, 2.49, 2.5, 2.5, 2.53, 2.53, 2.54, 2.55, 2.55, 2.57]}, "next_atom_beyond_those_A": 3.5, "Voronoi_volume_A3": 11.3, "from_the_nearest_Cu_site_A": 0.08, "Bader_charge_e": -0.06, "moment_muB": -0.0}, "Cu_atom_farthest_off_a_site": {"height_A": 0.49, "neighbours_A": {"Cu": [2.22, 2.24, 2.3, 2.31, 2.32, 2.33, 2.4, 2.41]}, "next_atom_beyond_those_A": 2.89, "Voronoi_volume_A3": 10.5, "from_the_nearest_Cu_site_A": 1.85}, "Ni_to_that_A": 3.58, "host_atoms_well_off_their_sites": 1, "over_the_lowest_form_eV": {"r²SCAN": 0.0}}, {"form": "B", "Ni": {"height_A": 1.75, "neighbours_A": {"Cu": [2.29, 2.4, 2.45, 2.47, 2.47, 2.49, 2.51, 2.52, 2.52, 2.55, 2.73, 2.81]}, "next_atom_beyond_those_A": 3.44, "Voronoi_volume_A3": 11.1, "from_the_nearest_Cu_site_A": 0.27, "Bader_charge_e": -0.11, "moment_muB": -0.0}, "Cu_atom_farthest_off_a_site": {"height_A": 0.47, "neighbours_A": {"Cu": [2.22, 2.23, 2.3, 2.33, 2.34, 2.42, 2.46], "Ni": [2.29]}, "next_atom_beyond_those_A": 2.82, "Voronoi_volume_A3": 10.5, "from_the_nearest_Cu_site_A": 1.81}, "Ni_to_that_A": 2.29, "host_atoms_well_off_their_sites": 1, "over_the_lowest_form_eV": {"r²SCAN": 0.02}}, {"form": "C", "Ni": {"height_A": 3.55, "neighbours_A": {"Cu": [2.32, 2.43, 2.46, 2.47, 2.48, 2.49, 2.51, 2.52, 2.57, 2.61, 2.62, 2.68]}, "next_atom_beyond_those_A": 3.47, "Voronoi_volume_A3": 11.1, "from_the_nearest_Cu_site_A": 0.18, "Bader_charge_e": -0.08, "moment_muB": -0.0}, "Cu_atom_farthest_off_a_site": {"height_A": 0.46, "neighbours_A": {"Cu": [2.22, 2.25, 2.3, 2.31, 2.32, 2.34, 2.4, 2.42]}, "next_atom_beyond_those_A": 2.93, "Voronoi_volume_A3": 10.6, "from_the_nearest_Cu_site_A": 1.86}, "Ni_to_that_A": 4.31, "host_atoms_well_off_their_sites": 1, "over_the_lowest_form_eV": {"r²SCAN": 0.03}}, {"form": "D", "Ni": {"height_A": 1.38, "neighbours_A": {"Cu": [2.22, 2.32, 2.38, 2.41, 2.42, 2.45, 2.49, 2.5, 2.51, 2.76, 2.9]}, "next_atom_beyond_those_A": 3.19, "Voronoi_volume_A3": 11.1, "from_the_nearest_Cu_site_A": 0.42, "Bader_charge_e": -0.1, "moment_muB": -0.0}, "Cu_atom_farthest_off_a_site": {"height_A": 0.47, "neighbours_A": {"Ni": [2.22], "Cu": [2.23, 2.29, 2.3, 2.32, 2.32, 2.41, 2.44]}, "next_atom_beyond_those_A": 2.86, "Voronoi_volume_A3": 10.5, "from_the_nearest_Cu_site_A": 1.82}, "Ni_to_that_A": 2.22, "host_atoms_well_off_their_sites": 1, "over_the_lowest_form_eV": {"r²SCAN": 0.04}}, {"form": "E", "Ni": {"height_A": 1.24, "neighbours_A": {"Cu": [2.3, 2.39, 2.42, 2.43, 2.5, 2.52, 2.53, 2.53, 2.54, 2.56, 2.69, 2.72]}, "next_atom_beyond_those_A": 3.27, "Voronoi_volume_A3": 11.0, "from_the_nearest_Cu_site_A": 0.48, "Bader_charge_e": -0.1, "moment_muB": -0.0}, "Cu_atom_farthest_off_a_site": {"height_A": 0.04, "neighbours_A": {"Cu": [2.3, 2.37, 2.41, 2.41, 2.42, 2.47, 2.62, 2.65, 2.67, 2.69]}, "next_atom_beyond_those_A": 3.06, "Voronoi_volume_A3": 11.9, "from_the_nearest_Cu_site_A": 1.29}, "Ni_to_that_A": 4.47, "host_atoms_well_off_their_sites": 4, "over_the_lowest_form_eV": {"r²SCAN": 0.32}}], "lowest_form_over_the_lowest_state_of_Ni_here_eV": {"r²SCAN": 0.96, "PBEsol": 0.98, "RPBE": 0.85}, "main_hops": [{"hop": 1, "between_forms": ["D", "D"], "atoms_that_move_A": [["Ni", 2.14], ["Cu", 1.84], ["Cu", 1.84]], "Ni_at_the_top": {"height_A": 1.28, "neighbours_A": {"Cu": [2.27, 2.31, 2.36, 2.38, 2.39, 2.48, 2.49, 2.6, 2.71, 2.8]}, "next_atom_beyond_those_A": 2.98, "Voronoi_volume_A3": 11.5, "Bader_charge_e": -0.1, "moment_muB": -0.0}, "top_over_its_two_ends_eV": {"r²SCAN": [0.32, 0.32]}, "top_over_the_lowest_form_eV": {"r²SCAN": 0.35}}, {"hop": 2, "between_forms": ["E", "one that isn't listed"], "atoms_that_move_A": [["Cu", 1.35], ["Cu", 1.32], ["Cu", 1.16], ["Cu", 0.93]], "Cu_at_the_top": {"height_A": 0.04, "neighbours_A": {"Cu": [2.29, 2.3, 2.33, 2.37, 2.42, 2.51, 2.53, 2.73]}, "next_atom_beyond_those_A": 2.96, "Voronoi_volume_A3": 12.1, "Bader_charge_e": 0.01, "moment_muB": -0.0}, "top_over_the_lowest_form_eV": {"r²SCAN": 0.4}}, {"hop": 3, "between_forms": ["D", "E"], "atoms_that_move_A": [["Cu", 1.24], ["Cu", 1.12], ["Cu", 1.04], ["Cu", 0.97]], "Cu_at_the_top": {"height_A": 0.09, "neighbours_A": {"Cu": [2.34, 2.39, 2.39, 2.4, 2.44, 2.58, 2.61, 2.68, 2.72, 2.81, 2.94]}, "next_atom_beyond_those_A": 3.02, "Voronoi_volume_A3": 12.2, "Bader_charge_e": 0.03, "moment_muB": 0.0}, "top_over_its_two_ends_eV": {"r²SCAN": [0.38, 0.1]}, "top_over_the_lowest_form_eV": {"r²SCAN": 0.42}}, {"hop": 4, "between_forms": ["one that isn't listed", "one that isn't listed"], "atoms_that_move_A": [["Cu", 1.24], ["Cu", 1.16], ["Cu", 1.03], ["Cu", 0.98]], "Cu_at_the_top": {"height_A": 0.08, "neighbours_A": {"Cu": [2.34, 2.38, 2.39, 2.41, 2.44, 2.57, 2.6, 2.7, 2.72, 2.8, 2.93]}, "next_atom_beyond_those_A": 3.02, "Voronoi_volume_A3": 12.2, "Bader_charge_e": 0.03, "moment_muB": 0.0}, "top_over_the_lowest_form_eV": {"r²SCAN": 0.48}}, {"hop": 5, "between_forms": ["one that isn't listed", "one that isn't listed"], "atoms_that_move_A": [["Cu", 2.31]], "Cu_at_the_top": {"height_A": 0.84, "neighbours_A": {"Cu": [2.24, 2.26, 2.29, 2.34, 2.35, 2.36, 2.45, 2.58]}, "next_atom_beyond_those_A": 2.96, "Voronoi_volume_A3": 11.3, "Bader_charge_e": -0.04, "moment_muB": -0.0}, "top_over_the_lowest_form_eV": {"r²SCAN": 0.49}}, {"hop": 6, "between_forms": ["one that isn't listed", "one that isn't listed"], "atoms_that_move_A": [["Cu", 1.75], ["Cu", 1.6], ["Cu", 1.23], ["Cu", 1.23]], "Cu_at_the_top": {"height_A": 0.87, "neighbours_A": {"Cu": [2.26, 2.27, 2.31, 2.35, 2.36, 2.38, 2.45, 2.53]}, "next_atom_beyond_those_A": 2.97, "Voronoi_volume_A3": 11.4, "Bader_charge_e": -0.03, "moment_muB": -0.0}, "top_over_the_lowest_form_eV": {"r²SCAN": 0.5}}, {"hop": 7, "between_forms": ["B", "D"], "atoms_that_move_A": [["Ni", 2.17], ["Cu", 2.02], ["Cu", 1.91]], "Ni_at_the_top": {"height_A": 1.55, "neighbours_A": {"Cu": [2.23, 2.32, 2.33, 2.33, 2.36, 2.55, 2.56, 2.57, 2.61, 2.64]}, "next_atom_beyond_those_A": 3.08, "Voronoi_volume_A3": 11.1, "Bader_charge_e": -0.13, "moment_muB": -0.0}, "top_over_its_two_ends_eV": {"r²SCAN": [0.52, 0.5]}, "top_over_the_lowest_form_eV": {"r²SCAN": 0.54}}], "lowest_route_along_[1-10]": {"hops_in_a_repeat": 9, "repeat_A": {"[1-10]": 2.53, "[11-4]": 0.0}, "highest_hop": 3, "migration_barrier_eV": {"r²SCAN": 0.42, "PBEsol": 0.4, "RPBE": 0.36}}, "lowest_route_along_[11-4]": {"hops_in_a_repeat": 30, "repeat_A": {"[1-10]": 2.53, "[11-4]": 7.59}, "highest_hop": 7, "migration_barrier_eV": {"r²SCAN": 0.54, "PBEsol": 0.52, "RPBE": 0.45}}}], "result": {"in the perfect crystal": {"carried_in_r²SCAN_by": "Ni in place of Cu, with one Cu vacancy", "activation_energy_eV": {"r²SCAN": 2.28, "PBEsol": 2.38, "RPBE": 1.98}}, "along [1-10]": {"carried_in_r²SCAN_by": "Ni in place of Cu, with one Cu vacancy", "activation_energy_eV": {"r²SCAN": 1.16, "PBEsol": 1.16, "RPBE": 0.99}}, "along [11-4]": {"carried_in_r²SCAN_by": "Ni in place of Cu, with one Cu vacancy", "activation_energy_eV": {"r²SCAN": 1.16, "PBEsol": 1.16, "RPBE": 0.99}}, "segregation_energy_eV_negative_if_bound": {"r²SCAN": 0.0, "PBEsol": 0.0, "RPBE": 0.0}, "easiest_top_over_the_lowest_state_in_the_perfect_crystal_eV": {"r²SCAN": 1.15, "PBEsol": 1.17, "RPBE": 0.99}, "easiest_direction_less_the_perfect_crystal_eV": {"r²SCAN": -1.12, "PBEsol": -1.22, "RPBE": -0.98}, "agreement": "The methods agree on the sign. In r²SCAN, PBEsol and RPBE the activation energy is lower along the boundary. They span 0.24 eV, or 20% of the largest.", "with_the_segregation_energy_counted": {"about": "That difference plus the segregation energy is the change in the activation energy of the flux of Ni, while it's dilute and in equilibrium with the perfect crystal. A strongly bound one soon fills its sites, and then gains less.", "easiest_direction_less_the_perfect_crystal_eV": {"r²SCAN": -1.13, "PBEsol": -1.21, "RPBE": -0.99}, "agreement": "The methods agree on the sign. In r²SCAN, PBEsol and RPBE that flux has a lower activation energy along the boundary. They span 0.22 eV, or 18% of the largest."}, "log10_rates": {"about": "The common logarithm of (kT/h) exp(−E/kT), per second, with that activation energy as E. The prefactor is assumed, and entropies and correlation are left out, so it may be off by a few powers of ten.", "at_100_C": {"easiest direction": {"r²SCAN": -2.8, "PBEsol": -2.8, "RPBE": -0.5, "spread": 2.3}, "perfect crystal": {"r²SCAN": -17.9, "PBEsol": -19.3, "RPBE": -13.9, "spread": 5.4}}, "at_400_C": {"easiest direction": {"r²SCAN": 4.5, "PBEsol": 4.5, "RPBE": 5.7, "spread": 1.2}, "perfect crystal": {"r²SCAN": -3.9, "PBEsol": -4.7, "RPBE": -1.7, "spread": 3.0}}}}, "structures": {"of": "Ni in place of Cu, with one Cu vacancy, at the boundary, relaxed in r²SCAN", "cell_A": [[5.0567, 7.5851, 0.0], [-5.0567, 7.5851, 0.0], [0.0, 0.0, 24.3459]], "boundary_at_z_A": 12.17, "symbols": "Cu Cu Cu Cu Cu Cu Cu Cu Cu Cu Cu Cu Cu Cu Cu Cu Cu Cu Cu Cu Cu Cu Cu Cu Cu Cu Cu Cu Cu Cu Cu Cu Cu Cu Cu Cu Cu Cu Cu Cu Cu Cu Cu Cu Cu Cu Cu Cu Cu Cu Cu Cu Cu Cu Cu Cu Cu Cu Cu Cu Cu Cu Cu Cu Cu Cu Cu Cu Cu Cu Cu Cu Cu Cu Cu Cu Cu Cu Cu Cu Cu Cu Cu Cu Cu Cu Cu Cu Cu Cu Cu Cu Cu Cu Cu Cu Cu Cu Cu Cu Cu Cu Cu Cu Cu Cu Cu Cu Cu Cu Cu Cu Cu Cu Cu Cu Cu Cu Cu Cu Cu Cu Cu Cu Cu Cu Cu Cu Cu Cu Cu Cu Cu Cu Cu Cu Cu Cu Cu Cu Cu Cu Cu Cu Cu Cu Cu Cu Cu Cu Cu Cu Cu Cu Cu Cu Cu Cu Ni", "lowest_form_A": [[-2.53, 8.45, 0.55], [-1.26, 10.5, 1.05], [-2.53, 12.67, 1.56], [-1.26, 8.88, 22.79], [-2.53, 14.29, 23.3], [-1.26, 12.24, 23.8], [0.0, 0.87, 0.55], [1.26, 2.92, 1.05], [0.0, 5.09, 1.56], [1.26, 1.3, 22.79], [0.0, 6.71, 23.3], [1.26, 4.66, 23.8], [0.0, 8.45, 0.55], [1.26, 10.5, 1.05], [0.0, 12.67, 1.56], [1.26, 8.88, 22.79], [0.0, 14.29, 23.3], [1.26, 12.24, 23.8], [2.53, 8.45, 0.55], [3.79, 10.5, 1.05], [2.53, 12.67, 1.56], [3.79, 8.88, 22.79], [2.53, 14.29, 23.3], [3.79, 12.24, 23.8], [-1.26, 14.72, 2.23], [-2.52, 9.25, 2.87], [-1.26, 11.39, 3.4], [-2.52, 13.47, 4.01], [-1.26, 7.98, 4.63], [-2.52, 10.11, 5.2], [-1.26, 12.22, 5.81], [-2.51, 14.28, 6.46], [-1.25, 8.81, 6.99], [-2.51, 10.95, 7.57], [-2.51, 15.11, 8.91], [-1.24, 9.66, 9.31], [-2.5, 11.77, 9.99], [-1.26, 13.81, 10.67], [-2.5, 8.43, 11.09], [-1.22, 10.44, 11.64], [-1.3, 12.34, 13.09], [-2.52, 10.15, 13.73], [-1.26, 8.07, 14.37], [-2.53, 13.56, 14.9], [-1.26, 11.43, 15.5], [-2.52, 9.32, 16.14], [-1.26, 14.79, 16.74], [-2.53, 12.68, 17.31], [-1.26, 10.56, 17.92], [-2.53, 8.47, 18.55], [-1.26, 13.94, 19.13], [-2.53, 11.81, 19.7], [-1.26, 9.71, 20.34], [-2.53, 7.62, 20.95], [-1.26, 13.06, 21.47], [-2.53, 10.94, 22.11], [1.27, 7.14, 2.23], [0.0, 1.67, 2.87], [1.27, 3.8, 3.4], [0.0, 5.89, 4.0], [1.27, 0.39, 4.63], [0.0, 2.52, 5.21], [1.27, 4.63, 5.8], [0.01, 6.7, 6.42], [1.27, 1.23, 6.99], [0.01, 3.36, 7.58], [1.29, 5.44, 8.24], [0.02, 7.52, 8.8], [1.27, 2.08, 9.31], [0.0, 4.18, 10.02], [1.3, 6.22, 10.71], [-0.01, 0.82, 11.07], [1.27, 2.86, 11.64], [0.02, 6.76, 12.72], [1.29, 4.75, 13.1], [0.01, 2.55, 13.74], [1.27, 0.48, 14.37], [0.0, 5.94, 14.99], [1.27, 3.84, 15.51], [0.0, 1.72, 16.14], [1.27, 7.2, 16.73], [0.0, 5.08, 17.34], [1.27, 2.98, 17.92], [0.0, 0.87, 18.54], [1.27, 6.35, 19.13], [0.0, 4.22, 19.71], [1.26, 2.13, 20.34], [0.0, 0.03, 20.95], [1.27, 5.48, 21.47], [0.0, 3.36, 22.12], [1.26, 14.72, 2.22], [0.0, 9.25, 2.87], [1.27, 11.38, 3.39], [0.0, 13.47, 4.0], [1.27, 7.97, 4.65], [0.01, 10.1, 5.21], [1.27, 12.21, 5.79], [0.0, 14.28, 6.42], [1.28, 8.81, 7.01], [0.0, 10.95, 7.58], [1.27, 13.02, 8.21], [-0.0, 15.1, 8.79], [1.3, 9.66, 9.33], [0.03, 11.77, 9.99], [1.28, 13.84, 10.63], [0.07, 8.41, 11.08], [1.32, 10.36, 11.64], [-0.02, 14.35, 12.71], [1.25, 12.27, 13.12], [0.0, 10.14, 13.74], [1.29, 8.07, 14.31], [0.0, 13.52, 14.98], [1.27, 11.41, 15.54], [0.0, 9.31, 16.14], [1.27, 14.79, 16.76], [0.0, 12.67, 17.34], [1.27, 10.55, 17.93], [0.0, 8.46, 18.54], [1.26, 13.94, 19.14], [0.0, 11.81, 19.71], [1.27, 9.71, 20.34], [0.0, 7.62, 20.95], [1.26, 13.06, 21.48], [0.0, 10.94, 22.12], [3.8, 14.72, 2.22], [2.53, 9.25, 2.87], [3.8, 11.38, 3.39], [2.53, 13.47, 4.0], [3.8, 7.98, 4.65], [2.53, 10.1, 5.21], [3.8, 12.21, 5.79], [2.54, 14.29, 6.41], [3.8, 8.81, 7.01], [2.54, 10.94, 7.58], [3.8, 13.02, 8.21], [2.54, 15.11, 8.79], [3.79, 9.66, 9.33], [2.54, 11.78, 10.01], [3.82, 13.84, 10.63], [2.56, 8.06, 12.0], [3.77, 10.35, 11.65], [2.53, 14.32, 12.72], [3.81, 12.26, 13.12], [2.54, 10.14, 13.77], [3.78, 8.06, 14.32], [2.53, 13.51, 14.99], [3.8, 11.41, 15.54], [2.53, 9.3, 16.14], [3.79, 14.79, 16.76], [2.53, 12.67, 17.35], [3.79, 10.55, 17.93], [2.53, 8.45, 18.54], [3.8, 13.94, 19.14], [2.53, 11.81, 19.71], [3.79, 9.71, 20.34], [2.53, 7.62, 20.95], [3.79, 13.06, 21.48], [2.53, 10.94, 22.12], [-1.25, 13.02, 8.23]], "top_of_the_easiest_route_A": [[-2.53, 8.45, 0.55], [-1.26, 10.5, 1.05], [-2.53, 12.67, 1.56], [-1.26, 8.88, 22.79], [-2.53, 14.29, 23.3], [-1.26, 12.24, 23.8], [0.0, 0.87, 0.55], [1.26, 2.92, 1.05], [0.0, 5.09, 1.56], [1.26, 1.3, 22.79], [0.0, 6.71, 23.3], [1.26, 4.66, 23.8], [0.0, 8.45, 0.55], [1.26, 10.5, 1.05], [0.0, 12.67, 1.56], [1.26, 8.88, 22.79], [0.0, 14.29, 23.3], [1.26, 12.24, 23.8], [2.53, 8.45, 0.55], [3.79, 10.5, 1.05], [2.53, 12.67, 1.56], [3.79, 8.88, 22.79], [2.53, 14.29, 23.3], [3.79, 12.24, 23.8], [-1.27, 14.72, 2.22], [-2.53, 9.24, 2.87], [-1.27, 11.37, 3.4], [-2.54, 13.45, 4.0], [-1.28, 7.96, 4.64], [-2.54, 10.08, 5.21], [-1.28, 12.17, 5.8], [-2.55, 14.26, 6.42], [-1.28, 8.78, 7.02], [-2.55, 10.9, 7.6], [-1.29, 12.98, 8.21], [-2.56, 15.08, 8.8], [-1.32, 9.58, 9.43], [-2.52, 11.69, 10.05], [-1.28, 13.81, 10.59], [-2.78, 8.26, 10.93], [-2.4, 14.27, 12.71], [-1.16, 11.94, 12.37], [-2.45, 10.24, 13.74], [-1.19, 8.17, 14.32], [-2.46, 13.53, 14.97], [-1.21, 11.45, 15.56], [-2.48, 9.35, 16.13], [-1.21, 14.81, 16.74], [-2.48, 12.7, 17.34], [-1.22, 10.58, 17.94], [-2.49, 8.48, 18.54], [-1.23, 13.96, 19.14], [-2.5, 11.82, 19.71], [-1.24, 9.72, 20.34], [-2.51, 7.63, 20.95], [-1.25, 13.07, 21.48], [-2.52, 10.94, 22.12], [1.26, 7.13, 2.23], [-0.01, 1.66, 2.86], [1.26, 3.79, 3.4], [-0.01, 5.87, 4.01], [1.25, 0.37, 4.62], [-0.02, 2.5, 5.2], [1.24, 4.6, 5.8], [-0.02, 6.67, 6.45], [1.24, 1.2, 6.97], [-0.04, 3.32, 7.57], [1.24, 5.39, 8.23], [-0.02, 7.49, 8.88], [1.19, 2.06, 9.29], [-0.02, 4.13, 10.02], [1.27, 6.16, 10.64], [-0.15, 0.81, 11.13], [1.35, 2.76, 11.66], [1.32, 4.75, 13.03], [0.05, 2.62, 13.73], [1.31, 0.53, 14.34], [0.07, 6.03, 14.87], [1.32, 3.88, 15.5], [0.05, 1.76, 16.13], [1.32, 7.23, 16.73], [0.05, 5.13, 17.3], [1.3, 3.0, 17.92], [0.03, 0.9, 18.54], [1.3, 6.37, 19.12], [0.03, 4.25, 19.69], [1.28, 2.14, 20.33], [0.02, 0.05, 20.95], [1.28, 5.49, 21.47], [0.01, 3.36, 22.11], [1.26, 14.72, 2.22], [-0.01, 9.24, 2.87], [1.25, 11.37, 3.4], [-0.01, 13.45, 4.0], [1.25, 7.95, 4.64], [-0.02, 10.07, 5.22], [1.24, 12.17, 5.79], [-0.02, 14.26, 6.41], [1.24, 8.77, 7.01], [-0.04, 10.88, 7.6], [1.22, 12.96, 8.21], [-0.01, 15.08, 8.8], [1.18, 9.62, 9.36], [-0.08, 11.67, 10.04], [1.22, 13.7, 10.65], [0.1, 7.12, 12.49], [1.19, 10.41, 11.69], [0.04, 14.24, 12.72], [1.39, 12.3, 13.15], [0.09, 10.26, 13.85], [1.37, 8.12, 14.33], [0.06, 13.52, 14.99], [1.34, 11.46, 15.58], [0.07, 9.34, 16.16], [1.32, 14.82, 16.75], [0.05, 12.7, 17.36], [1.31, 10.58, 17.95], [0.04, 8.48, 18.55], [1.3, 13.96, 19.14], [0.03, 11.83, 19.72], [1.29, 9.72, 20.34], [0.02, 7.63, 20.95], [1.28, 13.07, 21.48], [0.01, 10.94, 22.12], [3.79, 14.72, 2.23], [2.52, 9.24, 2.87], [3.78, 11.37, 3.39], [2.51, 13.45, 3.99], [3.78, 7.95, 4.63], [2.51, 10.07, 5.21], [3.77, 12.18, 5.79], [2.5, 14.25, 6.39], [3.77, 8.78, 6.99], [2.49, 10.89, 7.57], [3.77, 12.97, 8.22], [2.51, 15.04, 8.72], [3.72, 9.62, 9.33], [2.48, 11.7, 9.98], [3.77, 13.78, 10.63], [2.35, 8.39, 11.13], [3.74, 10.43, 11.66], [2.62, 14.42, 12.7], [3.92, 12.39, 13.05], [2.6, 10.2, 13.77], [3.87, 8.1, 14.34], [2.6, 13.58, 14.98], [3.86, 11.48, 15.51], [2.6, 9.34, 16.15], [3.85, 14.83, 16.73], [2.58, 12.71, 17.35], [3.84, 10.59, 17.92], [2.57, 8.48, 18.54], [3.83, 13.96, 19.13], [2.56, 11.83, 19.71], [3.81, 9.73, 20.33], [2.55, 7.63, 20.95], [3.81, 13.07, 21.48], [2.54, 10.95, 22.12], [-1.0, 9.39, 11.91]]}, "run_times": ["search for forms and paths on the learned potential PET-MAD, 22 runs (107 to 161 atoms): 1 to 5,309 s each on 8 vCPUs (AMD EPYC, Intel Xeon).", "search for forms and paths on the learned potential PET-MAD, 2 runs (159 to 161 atoms): 1,442 to 7,594 s each on 16 vCPUs (AMD EPYC).", "r²SCAN relaxations of forms, paths and saddles in the DFT code, 100 runs (159 to 161 atoms): 235 to 6,774 s each on 16 vCPUs (AMD EPYC, AMD EPYC 9755, Intel Xeon, Intel Xeon 6975P-C).", "r²SCAN single point, with a search for lower electronic states, in the DFT code, 8 runs (107 to 160 atoms): 26 to 39 s each on one H200.", "PBEsol stresses of the perfect crystal, for its lattice, in the DFT code (1 atoms): 4 s on 16 vCPUs (AMD EPYC).", "PBEsol single point, with a search for lower electronic states, in the DFT code, 6 runs (107 to 160 atoms): 20 to 30 s each on one H200.", "RPBE stresses of the perfect crystal, for its lattice, in the DFT code (1 atoms): 5 s on 16 vCPUs (AMD EPYC).", "RPBE single point, with a search for lower electronic states, in the DFT code, 6 runs (107 to 160 atoms): 22 to 28 s each on one H200.", "r²SCAN single point, with a search for lower electronic states, in the DFT code, 9 runs (159 atoms): 504 to 1,859 s each on 32 vCPUs (Intel Xeon).", "PBEsol single point, with a search for lower electronic states, in the DFT code, 4 runs (159 atoms): 330 to 911 s each on 32 vCPUs (AMD EPYC, AMD EPYC 9755, Intel Xeon).", "RPBE single point, with a search for lower electronic states, in the DFT code, 4 runs (159 atoms): 440 to 1,004 s each on 32 vCPUs (AMD EPYC 9755, Intel Xeon).", "r²SCAN relaxations of forms, paths and saddles in the DFT code, in which at least one calculation stopped for want of memory, 2 runs: 490 to 965 s each on 16 vCPUs (AMD EPYC).", "r²SCAN relaxations of forms, paths and saddles in the DFT code, 2 runs (161 atoms): 877 to 1,184 s each on 32 vCPUs (Intel Xeon).", "r²SCAN single point, with a search for lower electronic states, in the DFT code, 12 runs (161 atoms): 41 to 57 s each on one H100.", "PBEsol single point, with a search for lower electronic states, in the DFT code, 6 runs (161 atoms): 28 to 44 s each on one H100.", "RPBE single point, with a search for lower electronic states, in the DFT code, 6 runs (161 atoms): 30 to 46 s each on one H100.", "r²SCAN single point, with a search for lower electronic states, in the DFT code, 2 runs (108 to 160 atoms): 338 to 867 s each on 16 vCPUs (AMD EPYC).", "PBEsol single point, with a search for lower electronic states, in the DFT code (160 atoms): 460 s on 16 vCPUs (AMD EPYC).", "RPBE single point, with a search for lower electronic states, in the DFT code (160 atoms): 468 s on 16 vCPUs (AMD EPYC).", "r²SCAN relaxations of forms, paths and saddles in the DFT code, 8 runs (107 to 108 atoms): 525 to 1,811 s each on 8 vCPUs (AMD EPYC, Intel Xeon).", "PBEsol single point, with a search for lower electronic states, in the DFT code (108 atoms): 311 s on 8 vCPUs (AMD EPYC).", "RPBE single point, with a search for lower electronic states, in the DFT code (108 atoms): 339 s on 8 vCPUs (AMD EPYC)."]}